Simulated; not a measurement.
{"formula": "Y8RhIn3", "space_group": "P6_3mc", "property": "plasma frequency and Fermi velocity", "method": {"name": "r²SCAN", "program": "The DFT code and BoltzTraP2 26.3.1", "known_error": "In our tests on 28 metals, its plasma frequencies missed the measured ones by 13% in the median and were mostly too high, most of all in the magnets Fe and FeSn, at 1.7 and 2.6 times the measured."}, "notes": ["BoltzTraP2 interpolated the bands from 504 irreducible k-points. The sums over the Fermi surface are at 300 K, without spin–orbit coupling. The plasma frequency is Drude's, unscreened. All electrons are taken to have one mean free path λ, which isn't calculated. Correlations that make electrons heavier are left out."], "caution": "Some of these results are doubtful; see the notes after them.", "structure": {"cell": {"a": 10.421, "c": 7.102}, "sites": [["Y", "2a", 0, 0, 0], ["Y", "2b", "1/3", "2/3", 0.1027], ["Y", "6c", 0.1757, 0.8243, 0.7783], ["Y", "6c", 0.4658, 0.5342, 0.4844], ["Rh", "2b", "1/3", "2/3", 0.7125], ["In", "6c", 0.1635, 0.8365, 0.2367]], "relaxed_in": "r²SCAN", "starting_structure": "a guess, made by putting other elements into another crystal's structure, and relaxing or resizing it with learned potentials"}, "values": {"plasma_frequency_eV": 0.33, "rms_fermi_velocity_1e5_m_per_s": 1.55, "resistivity_times_mean_free_path_1e-16_ohm_m2": 792, "lowest_plasma_frequency_eV": 0.29, "highest_plasma_frequency_eV": 0.35, "resistivity_times_mean_free_path_along_best_axis_1e-16_ohm_m2": 754, "resistivity_times_mean_free_path_along_worst_axis_1e-16_ohm_m2": 883}, "ground_state": {"method": "r²SCAN", "program": "dft", "energy_above_hull_meV_per_atom": 0, "magnetic_order": "none"}, "notes_on_the_results": {"notes": ["The plasma frequency is 0.35 eV in the ab plane and 0.29 along c, with a root mean square of 0.33. On their own k-mesh, these sums have 0.048 states per eV and atom at the Fermi level.", "The resistivity times λ is 754 × 10⁻¹⁶ Ω m² in the ab plane and 883 along c, with a harmonic mean of 792.", "In this method it has few carriers, whose number rests on a slight overlap of the bands, so these figures are only rough.", "The remaining notes are on the crystal's structure and ground state.", "The ground state's bands, in r²SCAN, touch or overlap only slightly, and that functional can close a real gap."]}, "run_times": {"this_property": ["r²SCAN single point with band energies, 9 runs (24 atoms, 96 k-points): from 30 s (bands at 48 k-points) to 5.0 min (bands at 320 k-points) on 16 vCPUs, summing to 27 min.", "BoltzTraP2, band interpolation and Boltzmann transport, 5 runs (24 atoms): from 2 s (11 bands, 20 irreducible k-points) to 5 s (12 bands, 504 irreducible k-points) on 4 vCPUs (AMD EPYC), summing to 15 s.", "Together these used 7.3 vCPU-hours."]}}